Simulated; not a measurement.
{"series": "Pairs of Sc on a site of Hf with a defect on a site of O in polar Hf0.5Zr0.5O2 with its cations ordered, at the charge -1", "what_changes": "the partner", "about": "These values are gathered from the members' own records, and the series may have further members that aren't given here. A pair of members is compared in the methods that have both. The methods disagree on it if two put it in opposite orders, each by more than any stated margin, and it's otherwise too close to tell if one is within that margin. Signs are counted likewise. A percentage is null where the mean size is within the margin. Agreement between methods doesn't show that they're right.", "quantities": [{"quantity": "the relaxation volume with the Fermi level tied to the valence band's edge, in Å³", "methods_and_checks": ["Plane-wave PAW DFT, from supercells' stresses, with each method on its own lattice. Against measurements, and as a share of their mean size, HSE06 missed the volumes of 12 dopants in Si, Ge, GaAs and diamond by 20% on average, the pressure shifts of 16 levels in Si, Ge, GaAs and InP by 19%, and the traceless dipoles of 6 defects in Si and diamond by 26%, with every clear sign right. Most of those levels' shifts are largely the band's own. No other host was checked, and so no oxide or nitride."], "members": [{"member": "C on a site of O", "HSE06": 6.9, "DD-r²SCAN": 7.0, "r²SCAN": 7.2}, {"member": "F on a site of O", "HSE06": 3.0, "DD-r²SCAN": 3.3, "HSEsol": 3.2}, {"member": "a vacancy of O", "HSE06": -1.4, "DD-r²SCAN": -1.1, "r²SCAN": -1.3}], "agreement": {"margin": 0.7, "all methods": {"on_each_member's_sign": {"agree": 3, "disagree": 0}, "on_each_pair's_order": {"agree": 3, "disagree": 0}}, "DD-r²SCAN against HSE06": {"on_each_member's_sign": {"agree": 3, "disagree": 0}, "on_each_pair's_order": {"agree": 3, "disagree": 0}, "mean_difference": 0.233, "mean_absolute_difference_as_percent_of_the_mean_size": 6.2, "mean_absolute_difference_in_changes_between_members_as_percent_of_their_mean_size": 2.4}, "r²SCAN against HSE06": {"on_each_member's_sign": {"agree": 2, "disagree": 0}, "on_each_pair's_order": {"agree": 1, "disagree": 0}, "mean_difference": 0.2, "mean_absolute_difference_as_percent_of_the_mean_size": 4.8, "mean_absolute_difference_in_changes_between_members_as_percent_of_their_mean_size": 2.4}}}]}